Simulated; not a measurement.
{"series": "Adsorption of the radicals CH3, NH2, OH and F on bare anatase TiO₂(101)", "what_changes": "the element", "about": "These values are gathered from the members' own records, and the series may have further members that aren't given here. A pair of members is compared in the methods that have both. The methods disagree on it if two put it in opposite orders, each by more than any stated margin, and it's otherwise too close to tell if one is within that margin. Signs are counted likewise. A percentage is null where the mean size is within the margin. Agreement between methods doesn't show that they're right.", "quantities": [{"quantity": "adsorption energy, in eV", "methods_and_checks": ["Plane-wave PAW DFT, with one adsorbate in a periodic slab's cell. A learned potential proposed the poses, r²SCAN+rVV10 relaxed the best, and the other functionals took its lowest structure, which they relaxed again on metals and left as it was elsewhere, so another form may be lower in them. Each value is for the lowest structure found in which the adsorbate stays whole, counted from the clean slab and the free adsorbate, and is negative for binding. A member that reacted in every start, or in effect in its lowest structure, is missing. Reactions weren't searched for and no barrier was calculated, so a member with no remark on a lower product may be only metastable too. Members can also differ in their cell, as each one's coverage shows, and unlike surfaces in their slab's thickness and in how fully they're ended."], "members": [{"member": "CH3", "note": "0.9 per nm²; C bonded to the surface's O at 1.42 Å; on a denser k-mesh than usual; this state may have a partly filled band, so its energy may depend more than usual on the coverage; its class is unchecked against measurements; its own record has a doubt", "r²SCAN+rVV10": -1.27, "rev-vdW-DF2": -1.52, "RPBE-D3": -1.33}, {"member": "NH2", "note": "0.9 per nm²; N bonded to the surface's Ti at 2.23 Å; its class is unchecked against measurements", "r²SCAN+rVV10": -1.12, "rev-vdW-DF2": -1.02, "RPBE-D3": -0.91, "HSE06-D3": -1.05, "ωB97M-V": -1.07}, {"member": "OH", "note": "0.9 per nm²; O bonded to the surface's Ti at 2.10 Å; its class is unchecked against measurements", "r²SCAN+rVV10": -0.92, "rev-vdW-DF2": -1.0, "RPBE-D3": -0.76, "HSE06-D3": -0.7, "ωB97M-V": -0.65}, {"member": "F", "note": "0.9 per nm²; F bonded to the surface's Ti at 1.76 Å; its class is unchecked against measurements", "r²SCAN+rVV10": -1.91, "rev-vdW-DF2": -2.05, "RPBE-D3": -1.77, "HSE06-D3": -1.54, "ωB97M-V": -1.6}], "agreement": {"margin": 0.05, "all methods": {"on_each_member's_sign": {"agree": 4, "disagree": 0}, "on_each_pair's_order": {"agree": 5, "disagree": 0, "too_close_to_tell": 1}}, "rev-vdW-DF2 against r²SCAN+rVV10": {"on_each_member's_sign": {"agree": 4, "disagree": 0}, "on_each_pair's_order": {"agree": 5, "disagree": 0, "too_close_to_tell": 1}, "mean_difference": -0.0925, "mean_absolute_difference_as_percent_of_the_mean_size": 10.9, "mean_absolute_difference_in_changes_between_members_as_percent_of_their_mean_size": 35.6}, "RPBE-D3 against r²SCAN+rVV10": {"on_each_member's_sign": {"agree": 4, "disagree": 0}, "on_each_pair's_order": {"agree": 6, "disagree": 0}, "mean_difference": 0.112, "mean_absolute_difference_as_percent_of_the_mean_size": 10.9, "mean_absolute_difference_in_changes_between_members_as_percent_of_their_mean_size": 26.6}, "HSE06-D3 against r²SCAN+rVV10": {"on_each_member's_sign": {"agree": 3, "disagree": 0}, "on_each_pair's_order": {"agree": 3, "disagree": 0}, "mean_difference": 0.22, "mean_absolute_difference_as_percent_of_the_mean_size": 16.7, "mean_absolute_difference_in_changes_between_members_as_percent_of_their_mean_size": 30.3}, "ωB97M-V against r²SCAN+rVV10": {"on_each_member's_sign": {"agree": 3, "disagree": 0}, "on_each_pair's_order": {"agree": 3, "disagree": 0}, "mean_difference": 0.21, "mean_absolute_difference_as_percent_of_the_mean_size": 15.9, "mean_absolute_difference_in_changes_between_members_as_percent_of_their_mean_size": 26.3}}}]}